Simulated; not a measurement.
{"formula": "SrHf(PO4)2", "space_group": "C2/c", "property": "orbital make-up of the electronic states", "method": {"name": "r²SCAN, with Löwdin's projections of the states", "program": "our DFT code", "known_error": "In our tests on 61 crystals, our DFT code and VASP agreed within 0.05 eV on a centre and 1 point on a share nine times in ten, but another choice of orbitals often changes a share by 10 to 60% of itself, and typically moves a centre by 0.1 eV, or by 0.3 for an early metal's d and 0.7 for a metal's p."}, "notes": ["Our DFT code projects the states on free atoms' orbitals, made orthogonal by Löwdin's method, and our own script averages over energy, so counts and shares are approximate.", "A shell's centre is the mean energy of the middle 80% of its filled states, over all its element's atoms, and its marks are the means around their 10% and 90% points. Its count includes its share of the bonds, so a formally empty shell has one too.", "What a shell has below the lowest energy that is counted, as in the 2s bands of N, O and F, is left out, so its count can be short.", "Energies are from the valence-band top, and states are counted down to −12 eV. A shell may have gaps between its marks, so its centre is a mean and needn't be a level. Weight in a distant band can pull a mark far out, and the centre too.", "The shares of the highest filled and the lowest empty state are means over any states that are degenerate with them. Those within 0.3 eV can differ, since a flatter band nearby can outweigh that state.", "The rest of the states lies in shells that aren't named, such as most elements' outer s, or in no orbital, as between the atoms. Most metals' empty p shells aren't projected on, so their neighbours' counts and shares take in part of that weight.", "The empty d shell of Sr is projected on for the shares, and not for the counts.", "The d shell of Sr is wide enough to take in part of the neighbours' states, so its weight in the filled states can be too high.", "These states are calculated without spin–orbit coupling, which would split Hf 5d.", "The remaining notes are on the crystal's structure and ground state.", "The gap in r²SCAN is typically 20 to 30% too narrow, by our tests."], "caution": "The crystal's structure or ground state is in some doubt; see the notes after the results.", "values": {"filled_shells": {"Hf 5d": {"electrons_per_atom": 1.7, "centre_eV": -3.96, "lower_mark_eV": -7.2, "upper_mark_eV": -1.1}, "P 3p": {"electrons_per_atom": 1.0, "centre_eV": -4.77, "lower_mark_eV": -6.1, "upper_mark_eV": -2.2}, "O 2p": {"electrons_per_atom": 5.0, "centre_eV": -2.5, "lower_mark_eV": -5.9, "upper_mark_eV": -0.4}}, "shares_within_0.3_eV_of_the_valence_band_top_percent": {"O 2p": 97, "Sr 4d": 1, "the rest": 2}, "shares_within_0.3_eV_of_the_conduction_band_bottom_percent": {"Hf 5d": 78, "O 2p": 9, "P 3p": 3, "Sr 4d": 2, "the rest": 9}, "shares_of_the_highest_filled_state_percent": {"O 2p": 97, "Hf 5d": 1, "the rest": 2}, "shares_of_the_lowest_empty_state_percent": {"Hf 5d": 78, "O 2p": 8, "Sr 4d": 4, "P 3p": 1, "the rest": 9}}, "structure": {"cell": {"a": 16.957, "b": 5.293, "c": 8.345, "beta": 117.28}, "sites": [["Sr", "4e", 0, 0.6737, 0.25], ["Hf", "4c", 0.25, 0.25, 0], ["P", "8f", 0.1373, 0.2358, 0.2508], ["O", "8f", 0.0463, 0.2835, 0.0981], ["O", "8f", 0.1403, 0.0198, 0.8451], ["O", "8f", 0.1602, 0.4532, 0.3913], ["O", "8f", 0.2116, 0.2273, 0.1951]], "relaxed_in": "r²SCAN", "starting_structure": "a guess, made by putting other elements into another crystal's structure, and relaxing or resizing it with learned potentials"}, "ground_state": {"method": "r²SCAN", "program": "our DFT code", "energy_above_hull_meV_per_atom": 4, "magnetic_order": "none"}, "notes_on_the_results": {"notes": ["The remaining notes are on the crystal's structure and ground state.", "Learned potentials relaxed some other structures of this formula and put them higher, and DFT didn't calculate them, so one may still be lower."]}, "run_times": {"this_property": ["Our DFT code, r²SCAN single point with density of states, 2 runs (24 atoms, 100 k-points, 968-point k-mesh for the density of states): 67 to 73 s each on 16 vCPUs (AMD EPYC).", "Of these, the runs added for the analysis of the shells (methods run: r²SCAN) used 18 vCPU-minutes.", "Of these, the runs added for the analysis of the band edges (methods run: r²SCAN) used 19 vCPU-minutes.", "A calculation may also rest on runs that weren't added for it."]}}